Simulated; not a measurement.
{"material": "amorphous Si₁₇S₈₃", "family": "chalcogenide glasses", "design": {"Ge": 0, "As": 0, "Sb": 0, "Si": 17, "Ga": 0, "chalcogens": {"S": 100}}, "nominal_atomic_percent": {"Si": 17, "S": 83.0}, "method": "One small cell of this glass, which a learned potential quenched from the melt. r²SCAN-D3 in the DFT code relaxed the atoms without spin, in a cell whose volume the potential had set, and HSE06 was run on the result. A gap lies between a cell's highest filled and lowest empty levels at Γ. The gap without tail states leaves about four orbitals per hundred atoms out of each band. The formation energy is from the elements' crystals, with no correction. The quench is many orders of magnitude faster than any real melt's, and the glass has no hydrogen or pores, so a deposited film may be denser or lighter. This composition may crystallise or unmix when it is really melted. In tests r²SCAN-D3 lowered the potential's resting cells by 20 to 75 meV/atom, so the potential's structures are approximate.", "check_against_measurements": "None of these values has been checked against measurements.", "atoms_in_the_cell": {"S": 67, "Si": 14}, "shows_crystalline_order": false, "formation_energy_ev_per_atom": -0.307, "r2scan_gap_ev": 2.125, "r2scan_gap_without_tail_states_ev": 2.689, "hse06_gap_ev": 2.958, "hse06_gap_without_tail_states_ev": 3.517, "relaxation": {"converged": true, "steps": 32, "energy_change_ev": -1.991, "largest_force_left_ev_per_angstrom": 0.061}, "structure_from_the_learned_potential": {"cubic_cell_side_angstrom": 13.357, "positions_angstrom": {"S": [[5.93, 2.495, 4.012], [9.616, 12.801, 4.484], [5.11, 2.736, 11.514], [4.06, 8.262, 5.256], [5.727, 4.184, 7.419], [5.129, 8.005, 10.979], [5.067, 4.009, 13.163], [6.762, 7.9, 0.636], [11.631, 4.945, 4.361], [13.129, 10.165, 9.003], [10.848, 4.068, 12.793], [6.915, 10.876, 2.352], [10.675, 8.059, 4.267], [1.434, 4.315, 13.3], [2.327, 5.589, 4.464], [2.083, 11.966, 3.162], [0.286, 2.668, 10.461], [12.134, 6.778, 1.289], [0.318, 10.166, 5.293], [9.526, 1.109, 7.624], [2.98, 5.274, 10.624], [9.71, 9.678, 0.929], [9.674, 6.127, 7.026], [9.64, 11.155, 5.745], [12.301, 1.263, 4.783], [3.965, 10.117, 0.302], [1.147, 7.144, 3.763], [6.752, 3.249, 10.422], [4.236, 6.338, 4.545], [2.79, 1.864, 4.628], [3.805, 11.518, 4.173], [7.099, 12.806, 1.662], [4.193, 12.405, 11.025], [9.089, 2.818, 6.538], [6.099, 0.791, 5.183], [12.974, 5.848, 10.447], [3.955, 1.434, 7.921], [5.342, 13.249, 0.657], [12.425, 3.88, 7.426], [9.117, 5.809, 1.953], [7.117, 10.84, 12.118], [3.476, 6.907, 0.599], [7.733, 11.138, 6.501], [4.117, 2.307, 3.096], [10.197, 3.864, 9.733], [0.662, 11.958, 8.546], [9.73, 7.079, 11.964], [2.699, 8.159, 6.814], [12.87, 12.593, 11.452], [3.82, 3.475, 7.593], [3.509, 12.075, 6.143], [3.6, 9.229, 10.296], [11.913, 12.713, 13.288], [0.915, 10.307, 3.31], [0.374, 0.563, 6.112], [12.593, 9.128, 12.352], [9.927, 1.556, 1.222], [11.352, 3.003, 1.145], [4.498, 10.913, 9.614], [10.076, 10.402, 10.81], [10.219, 0.462, 12.867], [12.543, 13.019, 7.577], [7.714, 0.47, 8.37], [12.86, 7.218, 6.961], [11.563, 12.939, 3.858], [6.245, 4.887, 9.285], [7.87, 11.789, 8.438]], "Si": [[4.093, 0.744, 5.906], [4.868, 8.275, 13.092], [11.277, 6.588, 5.676], [10.465, 9.046, 12.386], [10.436, 5.991, 0.296], [12.207, 10.634, 10.888], [10.895, 6.376, 2.971], [12.307, 4.045, 9.539], [3.309, 5.17, 12.717], [1.081, 4.512, 11.205], [7.602, 9.859, 0.586], [0.908, 8.132, 5.643], [5.207, 11.565, 12.703], [10.326, 4.178, 7.636]]}}, "structure_relaxed_by_dft": {"cubic_cell_side_angstrom": 13.357, "positions_angstrom": {"S": [[5.371, 3.044, 3.917], [9.116, 12.246, 4.169], [5.675, 2.911, 11.955], [4.073, 8.443, 4.817], [6.133, 3.866, 7.636], [5.324, 7.931, 10.966], [5.219, 4.335, 0.047], [6.556, 7.962, 0.723], [11.654, 4.95, 4.319], [0.295, 10.494, 9.75], [10.9, 3.988, 12.681], [6.545, 10.988, 2.283], [10.247, 7.882, 4.253], [1.542, 4.193, 13.224], [2.696, 5.51, 4.951], [1.956, 12.043, 3.086], [0.592, 2.554, 10.289], [12.063, 6.668, 1.339], [13.231, 9.522, 3.802], [9.615, 1.034, 7.017], [3.197, 5.155, 10.604], [9.523, 9.705, 1.055], [9.948, 6.089, 7.224], [8.574, 10.717, 5.511], [12.08, 0.503, 4.975], [3.78, 10.148, 13.303], [1.636, 6.64, 3.627], [7.222, 3.65, 10.854], [4.576, 6.524, 5.177], [2.45, 2.004, 4.569], [3.775, 11.881, 4.049], [6.648, 12.921, 1.583], [4.252, 12.268, 10.612], [9.256, 2.894, 6.263], [5.833, 1.363, 5.088], [13.164, 5.701, 10.267], [3.526, 1.781, 7.874], [4.909, 13.246, 0.489], [12.678, 3.774, 7.22], [9.035, 5.587, 1.838], [7.109, 10.973, 12.166], [3.205, 7.033, 0.41], [7.153, 11.409, 6.769], [3.735, 2.358, 2.946], [10.459, 3.516, 9.546], [0.685, 12.511, 9.341], [9.819, 7.117, 11.958], [2.569, 8.911, 6.19], [12.838, 12.729, 12.246], [4.102, 3.74, 7.455], [3.542, 12.273, 6.075], [3.826, 8.912, 9.887], [11.895, 12.464, 0.73], [1.368, 10.177, 2.519], [0.0, 13.117, 6.325], [12.617, 9.209, 12.861], [10.215, 1.773, 1.74], [11.65, 2.994, 0.983], [4.667, 10.656, 9.315], [10.282, 10.455, 11.009], [10.096, 0.071, 0.555], [12.503, 13.297, 8.304], [8.062, 0.744, 8.46], [12.968, 7.469, 6.57], [11.123, 12.23, 4.022], [6.579, 4.92, 9.352], [8.115, 12.097, 8.512]], "Si": [[3.854, 1.031, 5.885], [4.744, 8.291, 12.991], [11.266, 6.599, 5.624], [10.499, 9.052, 12.604], [10.425, 5.874, 0.234], [12.364, 10.783, 11.446], [10.715, 6.274, 2.939], [12.564, 3.864, 9.355], [3.374, 5.189, 12.718], [1.268, 4.402, 11.119], [7.436, 9.907, 0.637], [0.94, 8.117, 5.019], [5.101, 11.61, 12.461], [10.574, 4.056, 7.494]]}}, "run_times": ["a learned potential's quench at 0.5 K/ps in LAMMPS, 4 melts to a run, 4 runs (400 atoms): 4,321 to 4,569 s each on 4 vCPUs (Intel Xeon).", "a learned potential's quench of 6 small cells in LAMMPS (81 atoms): 223 s on 4 vCPUs (AMD EPYC).", "r²SCAN-D3 relaxation, 6 runs (78 to 82 atoms): 83 to 1,054 s each on 16 vCPUs (AMD EPYC, Intel Xeon).", "r²SCAN-D3 single point, 6 runs (78 to 82 atoms): 5 to 13 s each on 16 vCPUs (AMD EPYC, Intel Xeon).", "HSE06 single point, 5 runs (78 to 82 atoms): 12 to 29 s each on 16 vCPUs (AMD EPYC, Intel Xeon).", "HSE06 single point (81 atoms): 144 s on 16 vCPUs (AMD EPYC)."]}